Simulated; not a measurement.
{"material": "amorphous Ge₂₅Si₆Se₆₉", "family": "chalcogenide glasses", "design": {"Ge": 25, "As": 0, "Sb": 0, "Si": 6, "Ga": 0, "chalcogens": {"Se": 100}}, "nominal_atomic_percent": {"Ge": 25, "Si": 6, "Se": 69.0}, "method": "One small cell of this glass, which a learned potential quenched from the melt. r²SCAN-D3 in the DFT code relaxed the atoms without spin, in a cell whose volume the potential had set, and HSE06 was run on the result. A gap lies between a cell's highest filled and lowest empty levels at Γ. The gap without tail states leaves about four orbitals per hundred atoms out of each band. The formation energy is from the elements' crystals, with no correction. The quench is many orders of magnitude faster than any real melt's, and the glass has no hydrogen or pores, so a deposited film may be denser or lighter. This composition may crystallise or unmix when it is really melted. In tests r²SCAN-D3 lowered the potential's resting cells by 20 to 75 meV/atom, so the potential's structures are approximate.", "check_against_measurements": "None of these values has been checked against measurements.", "atoms_in_the_cell": {"Ge": 20, "Se": 56, "Si": 5}, "shows_crystalline_order": false, "formation_energy_ev_per_atom": -0.212, "r2scan_gap_ev": 1.298, "r2scan_gap_without_tail_states_ev": 1.761, "hse06_gap_ev": 1.811, "hse06_gap_without_tail_states_ev": 2.368, "relaxation": {"converged": true, "steps": 9, "energy_change_ev": -1.159, "largest_force_left_ev_per_angstrom": 0.054}, "structure_from_the_learned_potential": {"cubic_cell_side_angstrom": 13.894, "positions_angstrom": {"Ge": [[4.732, 13.543, 8.394], [5.165, 11.095, 11.03], [8.653, 4.059, 5.509], [11.049, 10.656, 10.081], [9.897, 7.154, 1.333], [1.732, 6.972, 0.889], [12.006, 11.059, 4.11], [8.753, 4.012, 1.546], [8.746, 12.441, 5.257], [12.531, 10.395, 7.449], [7.158, 1.448, 3.584], [8.726, 4.378, 9.192], [11.691, 10.138, 13.471], [11.139, 13.465, 12.064], [13.587, 2.071, 12.421], [2.633, 7.251, 11.366], [2.246, 3.204, 2.504], [3.92, 9.762, 13.702], [13.544, 4.656, 6.851], [5.284, 5.182, 9.687]], "Se": [[4.495, 3.968, 2.747], [10.78, 2.952, 5.418], [4.056, 7.464, 0.569], [9.304, 7.192, 3.65], [13.324, 0.052, 11.219], [2.986, 11.363, 1.308], [12.337, 12.332, 6.106], [4.186, 11.554, 7.257], [6.91, 2.486, 5.728], [1.55, 7.723, 9.157], [1.041, 8.551, 2.562], [0.579, 7.102, 12.736], [0.11, 10.634, 13.139], [4.416, 13.356, 10.737], [3.616, 1.562, 7.533], [6.684, 10.002, 9.522], [10.32, 1.652, 12.924], [4.887, 6.49, 7.754], [9.569, 5.751, 10.984], [10.26, 2.528, 9.196], [6.785, 13.051, 3.844], [5.452, 1.977, 1.971], [7.083, 13.463, 8.07], [13.682, 12.08, 2.695], [2.012, 1.282, 1.068], [8.628, 5.717, 7.207], [10.591, 12.149, 0.093], [3.021, 9.95, 11.446], [3.008, 4.431, 9.985], [13.747, 2.591, 8.002], [12.93, 4.14, 11.444], [5.989, 6.716, 11.36], [9.854, 11.409, 3.254], [11.717, 8.659, 1.408], [8.005, 7.653, 13.886], [10.785, 5.015, 0.885], [12.195, 5.781, 8.423], [10.705, 8.961, 11.686], [7.797, 5.327, 3.469], [2.019, 2.373, 12.896], [12.312, 4.62, 4.803], [7.289, 3.906, 13.529], [3.432, 0.988, 5.256], [1.816, 5.441, 6.291], [6.065, 10.671, 13.185], [6.648, 3.265, 9.524], [9.196, 1.829, 2.406], [12.194, 1.862, 0.452], [7.519, 10.321, 5.947], [10.384, 9.609, 8.058], [9.83, 12.69, 10.253], [1.541, 2.219, 4.605], [13.368, 10.951, 9.586], [12.107, 8.705, 4.658], [0.772, 4.964, 1.9], [13.799, 8.766, 6.321]], "Si": [[6.431, 11.301, 7.649], [12.236, 3.676, 9.325], [0.862, 10.515, 1.413], [7.814, 5.852, 12.452], [2.721, 6.004, 8.31]]}}, "structure_relaxed_by_dft": {"cubic_cell_side_angstrom": 13.894, "positions_angstrom": {"Ge": [[4.591, 13.506, 8.31], [5.04, 11.064, 10.963], [8.801, 4.024, 5.504], [11.151, 10.68, 10.036], [9.836, 7.151, 1.245], [1.849, 7.2, 0.987], [11.965, 11.135, 4.176], [8.819, 3.863, 1.55], [8.581, 12.282, 5.33], [12.614, 10.447, 7.472], [7.056, 1.32, 3.549], [8.777, 4.251, 9.187], [11.73, 10.174, 13.534], [11.177, 13.506, 12.058], [13.611, 2.146, 12.418], [2.764, 7.328, 11.379], [2.198, 3.356, 2.745], [3.908, 9.988, 13.748], [13.633, 4.488, 6.752], [5.301, 5.051, 9.712]], "Se": [[4.467, 4.018, 2.736], [10.878, 2.917, 5.175], [4.173, 7.753, 0.678], [8.949, 7.333, 3.471], [13.372, 0.122, 11.2], [2.982, 11.658, 1.236], [12.307, 12.393, 6.161], [3.933, 11.552, 7.166], [7.077, 2.439, 5.677], [1.459, 7.574, 9.249], [1.043, 8.758, 2.6], [0.772, 7.023, 12.827], [0.128, 10.71, 13.264], [4.312, 13.325, 10.675], [3.68, 1.67, 7.535], [6.445, 9.942, 9.448], [10.413, 1.733, 12.815], [4.893, 6.391, 7.813], [9.527, 5.793, 10.842], [10.224, 2.406, 9.03], [6.649, 12.966, 3.822], [5.388, 2.016, 1.969], [6.928, 13.337, 7.879], [13.79, 12.169, 2.961], [1.714, 1.557, 1.28], [8.617, 5.643, 7.217], [10.693, 12.233, 0.146], [2.889, 10.031, 11.545], [3.073, 4.286, 9.986], [13.659, 2.374, 7.84], [13.064, 4.11, 11.224], [5.816, 6.452, 11.565], [9.808, 11.343, 3.294], [11.741, 8.519, 1.347], [8.124, 7.711, 13.624], [10.815, 4.989, 1.063], [12.239, 5.634, 8.279], [10.92, 9.021, 11.669], [7.827, 5.251, 3.527], [1.982, 2.511, 13.046], [12.521, 4.483, 4.613], [7.276, 3.976, 13.658], [3.58, 1.026, 5.238], [1.935, 5.267, 6.328], [6.03, 10.825, 13.122], [6.718, 3.166, 9.609], [9.069, 1.646, 2.285], [12.222, 1.885, 0.439], [7.285, 10.145, 5.882], [10.459, 9.621, 8.06], [9.884, 12.667, 10.263], [1.509, 1.873, 4.569], [13.461, 11.077, 9.579], [12.097, 8.816, 4.768], [1.029, 5.412, 2.466], [13.856, 8.822, 6.311]], "Si": [[6.187, 11.186, 7.512], [12.233, 3.537, 9.191], [0.889, 10.742, 1.512], [7.838, 5.811, 12.385], [2.694, 5.929, 8.374]]}}, "run_times": ["a learned potential's quench at 0.5 K/ps in LAMMPS, 4 melts to a run, 4 runs (400 atoms): 5,611 to 8,355 s each on 4 vCPUs (AMD EPYC).", "a learned potential's quench of 6 small cells in LAMMPS (80 atoms): 217 s on 4 vCPUs (AMD EPYC).", "r²SCAN-D3 relaxation, 6 runs (79 to 81 atoms): 85 to 638 s each on 16 vCPUs (AMD EPYC, Intel Xeon).", "r²SCAN-D3 single point, 6 runs (79 to 81 atoms): 10 to 27 s each on 16 vCPUs (AMD EPYC, Intel Xeon).", "HSE06 single point, 6 runs (79 to 81 atoms): 30 to 48 s each on 16 vCPUs (AMD EPYC, Intel Xeon)."]}